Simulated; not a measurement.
{"formula": "Ba10TiRu4O20", "space_group": "Fmm2", "property": "orbital make-up of the electronic states", "method": {"name": "r²SCAN, with Löwdin's projections of the states", "program": "our DFT code", "known_error": "In our tests on 61 crystals, our DFT code and VASP agreed within 0.05 eV on a centre and 1 point on a share nine times in ten, but another choice of orbitals often changes a share by 10 to 60% of itself, and typically moves a centre by 0.1 eV, or by 0.3 for an early metal's d and 0.7 for a metal's p."}, "notes": ["Our DFT code projects the states on free atoms' orbitals, made orthogonal by Löwdin's method, and our own script averages over energy, so counts and shares are approximate.", "A shell's centre is the mean energy of the middle 80% of its filled states, over all its element's atoms, and its marks are the means around their 10% and 90% points. Its count includes its share of the bonds, so a formally empty shell has one too.", "What a shell has below the lowest energy that is counted, as in the 2s bands of N, O and F, is left out, so its count can be short.", "Energies are from the Fermi level, and states are counted down to −12 eV, or −17 for Ba 5p. A shell may have gaps between its marks, so its centre is a mean and needn't be a level. Weight in a distant band can pull a mark far out, and the centre too.", "Densities of states are of both spins, and are converged to about 5%, except beside narrow peaks and in dips. Those at the Fermi level are averaged over about 0.1 eV, so beside a steep edge they take in its tail.", "The rest of the states lies in shells that aren't named, such as most elements' outer s, or in no orbital, as between the atoms. Most metals' empty p shells aren't projected on, so their neighbours' counts and shares take in part of that weight.", "The empty d shell of Ba is projected on for the shares, and not for the counts.", "The d shell of Ba is wide enough to take in part of the neighbours' states, so its weight at the Fermi level can be too high.", "These states are calculated without spin–orbit coupling, which would split Ba 5p.", "The remaining notes are on the crystal's structure and ground state.", "Without a U, r²SCAN can turn an insulating oxide or halide with moments into a metal.", "r²SCAN can give a metal moments that are too large, or that the real one lacks, and can choose the wrong order."], "caution": "The crystal's structure or ground state is in some doubt; see the notes after the results.", "structure": {"cell": {"a": 5.665, "b": 66.836, "c": 5.667}, "sites": [["Ba", "8c", 0, 0.0289, 0.0019], ["Ba", "8c", 0, 0.0709, 0.4999], ["Ba", "8c", 0, 0.129, 0.5], ["Ba", "8c", 0, 0.171, 1], ["Ba", "8c", 0, 0.229, 1], ["Ti", "4a", 0, 0, 0.5107], ["Ru", "8c", 0, 0.1, 1], ["Ru", "8c", 0, 0.2, 0.5], ["O", "8c", 0, 0.0296, 0.4933], ["O", "8c", 0, 0.0694, 1], ["O", "8c", 0, 0.1306, 1], ["O", "8c", 0, 0.1694, 0.5], ["O", "8c", 0, 0.2306, 0.5], ["O", "8d", 0.247, 0, 0.7425], ["O", "16e", 0.25, 0.0999, 0.25], ["O", "16e", 0.25, 0.2, 0.25]], "relaxed_in": "r²SCAN", "starting_structure": "a guess, made by putting other elements into another crystal's structure, and relaxing or resizing it with learned potentials"}, "values": {"filled_shells": {"Ba 5p": {"electrons_per_atom": 5.9, "centre_eV": -12.18, "lower_mark_eV": -12.6, "upper_mark_eV": -10.9}, "Ti 3d": {"electrons_per_atom": 2.0, "centre_eV": -4.22, "lower_mark_eV": -5.4, "upper_mark_eV": -3.0}, "Ru 4d": {"electrons_per_atom": 5.9, "centre_eV": -3.81, "lower_mark_eV": -6.7, "upper_mark_eV": -0.5}, "O 2p": {"electrons_per_atom": 5.1, "centre_eV": -3.48, "lower_mark_eV": -5.9, "upper_mark_eV": -1.8}}, "states_at_the_fermi_level_per_eV_per_atom": 0.24, "mean_states_per_eV_per_atom_in_ranges_from_the_fermi_level": {"−1.5 to 0 eV": 0.28, "−0.3 to 0 eV": 0.29, "0 to 0.3 eV": 0.2, "0 to 1.5 eV": 0.2}, "shares_at_the_fermi_level_percent": {"Ru 4d": 64, "O 2p": 29, "Ba 5d": 5, "the rest": 3}, "states_at_the_fermi_level_per_eV_per_atom_of_its_element": {"Ba 5d": 0.038, "Ti 3d": 0.001, "Ru 4d": 1.35, "O 2p": 0.12}}, "ground_state": {"method": "r²SCAN", "program": "our DFT code", "energy_above_hull_meV_per_atom": 3, "magnetic_order": "ferromagnetic", "kind_of_order_is_decided_in_this_method": false}, "notes_on_the_results": {"notes": ["Within 1.5 eV of the Fermi level the density of states, per eV and atom and averaged over about 0.1 eV, is highest (0.43) at −1.25 eV. It stays above half of that from −1.43 to −0.58 eV. Within 1.5 eV of the Fermi level it is lowest (0.087) at +1.35 eV.", "The remaining notes are on the crystal's structure and ground state.", "The magnetic order is undecided, since the lowest states are too close to rank with confidence.", "The ground state leaves out spin–orbit coupling, which is strong on Ru, and can change or remove the moments, and with them the order and any gap."]}, "run_times": {"this_property": ["Our DFT code, r²SCAN single point with density of states, 2 runs (35 atoms, 9×9×9 k-mesh, 17×17×17 k-mesh for the density of states, spin-polarised): 52 to 63 min each on 16 vCPUs (AMD EPYC).", "Of these, the runs added for the analysis of the shells (methods run: r²SCAN) used 14 vCPU-hours.", "Of these, the runs added for the analysis of the Fermi level (methods run: r²SCAN) used 17 vCPU-hours.", "A calculation may also rest on runs that weren't added for it."]}}